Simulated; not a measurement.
{"subject": "Segregation of Ta to the Σ3 (111)[1-10] symmetric tilt boundary of W (bcc)", "series": ["Guests at the Σ3 (111)[1-10] symmetric tilt boundary of W (bcc), in which the guest changes", "Ta at the grain boundaries of W (bcc), in which the boundary changes", "Ta at the Σ3 (111)[1-10] symmetric tilt boundary of bcc metals, in which the host changes"], "method": "Plane-wave PAW r²SCAN, at a cutoff of 330 eV, with no spin–orbit coupling, zero-point energy or entropy. The periodic cell has 120 sites and one guest for every 0.70 nm² of the boundary, 9.0 Å from its images. Its size is fixed, and its second boundary, whose atoms are held, is 14.1 Å away. The learned potential PET-MAD proposed forms at the boundary from 16 starts. r²SCAN relaxed 4 of those forms, mostly the likeliest to be lowest. The perfect crystal, in a cell of 128 sites, was searched likewise. The starts had the guest both on sites and in holes, and an atom that it replaces goes to the perfect crystal. A guest beside a vacancy wasn't tried, and a large one may lie lower there. Relaxations ran to 0.015 eV/Å, looser than the program's default, on 6 k-points with a Gaussian smearing of 0.25 eV. Each energy is a single point on 30 k-points, at a smearing of 0.15 eV, with a search for lower electronic states, extrapolated to no smearing. In those the program solves a few k-points and interpolates to the rest, which isn't its default, and the search's trials take a coarser mesh. The other cells' meshes are about as dense. The other methods are such single points on r²SCAN's lowest structures, scaled to their own volume of W: PBEsol (330 eV, lengths × 0.9952) and RPBE (330 eV, lengths × 1.0091). Neighbours are an element's atoms up to 1.25 times as far as its nearest. A segregation energy is a form's energy less that of the guest's lowest form in the perfect crystal, so a negative one means that the boundary binds it. Whether the guest would dissolve or precipitate isn't tested.", "known_errors": "In our tests on 14 cases in metals, twice the area moved the lowest segregation energy by 0.04 eV on average (6% of the mean size, and at most 0.20 eV), and the change in the work of separation by 0.05 eV on average (5% of the mean size, and at most 0.39 eV). Harder searches on other potentials found a form over 0.05 eV lower, in the bulk or at the boundary, in none of 40 random cases, and on the faces in 1 of 40.", "lab_check": "This sort missed its lab check, of segregation energies in metals. Differences between guests' enthalpies in one metal were off by 0.43 eV, or 139% of their measured size. The median of three of our higher-energy boundaries stood for a polycrystal. Ours is the lowest site's energy at 0 K, while a measurement is made hot, and averages over many sites.", "clean_boundary": {"method": "r²SCAN", "crystal": "bcc", "sigma": 3, "disorientation_deg": 60.0, "energy_J_m2": 2.584, "excess_volume_A": 0.36, "work_of_separation_J_m2": 5.09, "roomiest_hole_radius_A": 2.16, "roomiest_hole_radius_in_the_bulk_A": 1.77, "repeat_in_coincidence_cells": 1, "found_by": "A search of 3,312 trials on interatomic potentials, ranked by the learned PET-MAD, varied the grains' slide, the boundary's number of atoms and its repeat, at the crystal's composition. r²SCAN relaxed the lowest candidates, and this is the lowest of those that ended soundly, or the simplest that ties with it. Another form lies within 3% of its energy."}, "in_the_perfect_crystal": [{"form": "in place of W", "r²SCAN": {"site_without_the_guest": {"neighbours": "14 W at a mean 2.92 Å", "Voronoi_volume_A3": 15.9}, "guest_to_neighbours_A": {"W": [2.76, 2.76, 2.76, 2.76, 2.76, 2.76, 2.76, 2.76, 3.17, 3.17, 3.17, 3.17, 3.17, 3.17]}, "guest_Voronoi_volume_A3": 16.2, "largest_move_of_the_host_A": 0.02, "guest_Bader_charge_e": 0.81}}], "at_the_boundary": [{"form": "in place of W, on the plane (the roomiest site)", "such_places_per_nm2": 5.75, "r²SCAN": {"site_without_the_guest": {"neighbours": "14 W at a mean 3.05 Å", "Voronoi_volume_A3": 19.1}, "guest_to_neighbours_A": {"W": [2.89, 2.89, 2.89, 2.89, 2.89, 2.9, 2.92, 2.92, 3.27, 3.27, 3.27, 3.28, 3.28, 3.28]}, "guest_Voronoi_volume_A3": 19.4, "largest_move_of_the_host_A": 0.03, "guest_Bader_charge_e": 1.0, "segregation_energy_eV": -0.22}}, {"form": "in place of W, 2.0 Å from the plane", "such_places_per_nm2": 11.5, "r²SCAN": {"site_without_the_guest": {"neighbours": "13 W at a mean 2.96 Å", "Voronoi_volume_A3": 17.4}, "guest_to_neighbours_A": {"W": [2.72, 2.72, 2.72, 2.79, 2.79, 2.79, 2.9, 3.21, 3.21, 3.21, 3.25, 3.25, 3.25]}, "guest_Voronoi_volume_A3": 18.0, "largest_move_of_the_host_A": 0.07, "guest_Bader_charge_e": 0.81, "segregation_energy_eV": -0.01}}, {"form": "in place of W, 2.9 Å from the plane", "such_places_per_nm2": 11.5, "r²SCAN": {"site_without_the_guest": {"neighbours": "14 W at a mean 2.92 Å", "Voronoi_volume_A3": 16.1}, "guest_to_neighbours_A": {"W": [2.76, 2.76, 2.76, 2.78, 2.78, 2.78, 2.79, 2.91, 3.07, 3.07, 3.07, 3.19, 3.19, 3.19]}, "guest_Voronoi_volume_A3": 16.3, "largest_move_of_the_host_A": 0.03, "guest_Bader_charge_e": 0.88, "segregation_energy_eV": 0.07}}, {"form": "in place of W, 1.2 Å from the plane (the tightest site)", "such_places_per_nm2": 11.5, "r²SCAN": {"site_without_the_guest": {"neighbours": "11 W at a mean 2.82 Å", "Voronoi_volume_A3": 16.0}, "guest_to_neighbours_A": {"W": [2.5, 2.66, 2.73, 2.73, 2.73, 2.89, 2.89, 2.89, 3.09, 3.09, 3.09]}, "guest_Voronoi_volume_A3": 16.5, "largest_move_of_the_host_A": 0.05, "guest_Bader_charge_e": 0.55, "segregation_energy_eV": 0.57}}], "lowest_form": {"segregation_energy_eV": {"r²SCAN": -0.22, "PBEsol": -0.14, "RPBE": -0.19}, "agreement": "The methods agree on the sign. In r²SCAN, PBEsol and RPBE the boundary binds the guest. They span 0.08 eV, or 36% of the largest."}, "cohesion": {"method": "The cell is parted at the weakest cut that was found for the clean boundary (others may be as weak) by 13 Å of vacuum, with a dipole correction, and relaxed. The change in the work of separation is the guest's energy on the faces less that in its lowest form at the boundary (Rice and Wang's measure), so a positive one strengthens it and a negative one embrittles it. This is ideal brittle parting, with no plasticity, and it matters only as far as the guest gathers there. r²SCAN relaxed 3 of the potential's forms on the faces.", "lab_check": "This sort passed its lab check, of the sign of a guest's effect on cohesion in metals. Most of those measurements are loose, and the size of the change is unchecked.", "with_the_guest_in_its_lowest_form_on_or_just_under_either_face": {"form": "in place of W, in the outermost plane of a face", "r²SCAN": {"site_without_the_guest": {"neighbours": "7 W at a mean 2.77 Å"}, "guest_to_neighbours_A": {"W": [2.6, 2.74, 2.74, 2.74, 2.99, 2.99, 2.99]}, "largest_move_of_the_host_A": 0.03, "guest_Bader_charge_e": 0.53, "change_in_work_function_eV": -0.12, "segregation_energy_eV": -0.14}, "change_in_work_of_separation_eV_per_guest": {"r²SCAN": 0.07, "PBEsol": 0.0, "RPBE": 0.08}, "at_this_coverage": {"r²SCAN": {"J_m2": 0.02, "percent_of_the_clean_work": 0.3}}, "agreement": "In r²SCAN and RPBE it raises the work of separation of the boundary. In PBEsol the value is within 0.05 eV of zero. They span 0.08 eV, or 100% of the largest."}, "with_the_guest_left_where_that_cut_finds_it": "the same form"}, "structure": {"about": "The lowest form at the boundary, relaxed in r²SCAN, in Å, from the guest outwards. The boundary is normal to z.", "cell": [[8.963, 0.0, 0.0], [4.482, 7.762, 0.0], [0.0, 0.0, 28.16]], "atoms": "Ta 0.00 0.00 0.00; W -2.26 1.30 -1.25; W 2.26 1.31 1.25; W 0.00 -2.61 1.25; W 2.26 1.30 -1.25; W 0.00 -2.61 -1.25; W -2.26 1.31 1.25; W 0.00 0.00 2.92; W 0.00 0.00 -2.92; W 0.00 2.58 -2.01; W 2.24 -1.29 2.01; W -2.24 -1.30 -2.01; W 0.00 2.59 2.01; W -2.24 -1.29 2.01; W 2.24 -1.30 -2.01; W -4.48 -0.01 0.00; W -2.25 -3.88 0.00; W 0.00 -2.59 3.87; W -2.24 1.29 -3.87; W 0.00 -2.59 -3.87; W 2.24 1.30 3.87; W 2.25 1.29 -3.87; W -2.24 1.30 3.87; W -4.48 -2.59 -1.25; W -4.48 -2.59 1.25; W -4.48 -0.01 -2.91; W 2.24 -3.88 2.91; W 4.48 0.00 2.91; W -2.25 -3.88 2.91; W -2.24 -3.88 -2.91; W 2.24 -1.29 4.76; W -2.24 -1.29 -4.76; W -2.24 -1.29 4.76; W 0.00 2.59 -4.76; W 2.24 -1.29 -4.76; W 0.00 2.59 4.76; W 4.48 2.59 2.01; W 4.48 2.59 -2.01; W 0.00 0.00 -5.66; W 0.00 0.00 5.66; W -4.48 -2.59 -3.87; W -4.48 -2.58 3.87; W 4.48 2.59 4.76; W 4.48 2.59 -4.76; W 0.00 -2.58 6.60; W 0.00 -2.59 -6.60; W -2.24 1.30 -6.59; W 2.24 1.30 6.59; W 2.24 1.30 -6.59; W -2.24 1.30 6.60; W 2.24 -3.88 5.66; W -2.24 -3.88 5.66; W -2.24 -3.88 -5.66; W -4.48 0.00 -5.66; W 4.48 0.00 5.67; W -6.71 -3.88 0.00; W -2.24 -1.29 -7.50; W 2.24 -1.29 7.50; W -2.24 -1.29 7.50; W 2.24 -1.29 -7.50; W 0.00 2.59 -7.50; W 0.00 2.59 7.50; W -6.72 -3.88 -2.91; W -4.48 -2.59 -6.60; W -4.48 -2.58 6.60; W 0.00 0.00 -8.43; W 0.00 0.00 8.43; W 4.48 2.59 7.50; W 4.48 2.59 -7.50; W 2.24 -3.88 8.43; W -2.24 -3.88 -8.43; W -2.24 -3.88 8.43; W -4.48 0.00 -8.43; W 4.48 0.00 8.43; W -6.72 -3.88 -5.66; W 0.00 -2.58 9.33; W 0.00 -2.58 -9.33; W -2.24 1.30 -9.33; W 2.24 1.30 9.33; W 2.24 1.30 -9.33; W -2.24 1.30 9.33; W -2.24 -1.29 -10.22; W 2.24 -1.29 10.22; W -2.24 -1.29 10.22; W 2.24 -1.29 -10.22; W 0.00 2.59 -10.22; W 0.00 2.59 10.22; W -4.48 -2.58 -9.33; W -4.48 -2.58 9.33; W 0.00 0.01 -11.18; W 0.00 0.01 11.18; W -6.72 -3.88 -8.43; W 4.48 2.59 10.22; W 4.48 2.59 -10.22; W -2.24 -3.88 -11.18; W 2.24 -3.88 11.18; W 2.24 -3.88 -11.18; W -2.24 -3.88 11.18; W 4.48 0.01 11.18; W 4.48 0.00 -11.18; W 0.00 -2.58 -12.08; W 0.00 -2.58 12.08; W -2.24 1.30 -12.08; W 2.24 1.30 -12.08; W -2.24 1.30 12.08; W 2.24 1.30 12.08; W -2.24 -1.29 -12.84; W 2.24 -1.29 -12.84; W -2.24 -1.29 12.84; W 2.24 -1.29 12.84; W 0.00 2.59 -12.84; W 0.00 2.59 12.84; W -4.48 -2.58 -12.08; W -4.48 -2.58 12.08; W 4.48 2.59 -12.84; W 4.48 2.59 12.84; W 0.00 0.01 -14.08; W -2.24 -3.88 -14.08; W 2.24 -3.88 -14.08; W 4.48 0.01 -14.08"}, "run_times": ["relaxations with the learned potential PET-MAD, which propose the guest's sites, 3 runs (120 to 128 atoms): 52 to 135 s each on 16 vCPUs (AMD EPYC).", "r²SCAN relaxation, 15 runs (120 to 129 atoms): 111 to 764 s each on 8 vCPUs (AMD EPYC, AMD EPYC 9755, Intel Xeon, Intel Xeon 6975P-C).", "r²SCAN single point, with a search for lower electronic states, in the DFT code, 2 runs (120 to 128 atoms): 31 to 37 s each on one H200.", "r²SCAN single point, with a search for lower electronic states, in the DFT code, 5 runs (120 to 128 atoms): 344 to 709 s each on 16 vCPUs (AMD EPYC, Intel Xeon, Intel Xeon 6975P-C).", "PBEsol stresses of the perfect crystal, for its lattice, in the DFT code (1 atoms): 4 s on 16 vCPUs (AMD EPYC).", "PBEsol single point, with a search for lower electronic states, in the DFT code, 3 runs (120 to 128 atoms): 132 to 719 s each on 16 vCPUs (AMD EPYC, Intel Xeon).", "PBEsol single point, with a search for lower electronic states, in the DFT code (128 atoms): 14 s on one H200.", "RPBE stresses of the perfect crystal, for its lattice, in the DFT code (1 atoms): 5 s on 16 vCPUs (AMD EPYC).", "RPBE single point, with a search for lower electronic states, in the DFT code, 3 runs (120 to 128 atoms): 230 to 747 s each on 16 vCPUs (AMD EPYC, Intel Xeon).", "RPBE single point, with a search for lower electronic states, in the DFT code, 2 runs (120 to 128 atoms): 12 to 26 s each on one H200.", "PBEsol single point, with a search for lower electronic states, in the DFT code, 2 runs (120 atoms): 28 to 33 s each on one H100.", "r²SCAN single point, with a search for lower electronic states, in the DFT code, 3 runs (120 atoms): 54 to 55 s each on one H100.", "RPBE single point, with a search for lower electronic states, in the DFT code (120 atoms): 30 s on one H100."]}